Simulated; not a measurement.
{"material": "amorphous Si₅₀Sc₂₆Sr₁₈Ta₆ oxynitride with 37% N", "family": "silicate, aluminate and oxynitride glasses", "design": {"Al": 0, "Mg": 0, "Sr": 18, "La": 0, "Y": 0, "Sc": 26, "Ta": 6, "Ti": 0, "nitrogen": 37}, "nominal_atomic_percent": {"Si": 20.4, "Sc": 10.61, "Sr": 7.34, "Ta": 2.45, "O": 37.3, "N": 21.91}, "method": "One small cell of this glass, which a learned potential quenched from the melt. r²SCAN in the DFT code relaxed the atoms without spin, in a cell whose volume the potential had set, and HSE06 was run on the result. A gap lies between a cell's highest filled and lowest empty levels at Γ, so tail and defect states count. The formation energy is from the elements' crystals and O₂ and N₂ molecules, with no correction. The quench is many orders of magnitude faster than any real melt's, and the glass has no hydrogen or pores, so a deposited film may be denser or lighter. This composition may crystallise, unmix or lose nitrogen when it is really melted.", "check_against_measurements": "None of these values has been checked against measurements.", "atoms_in_the_cell": {"N": 17, "O": 30, "Sc": 9, "Si": 16, "Sr": 5, "Ta": 2}, "shows_crystalline_order": false, "formation_energy_ev_per_atom": -2.501, "r2scan_gap_ev": 3.265, "hse06_gap_ev": 4.163, "relaxation": {"converged": true, "steps": 19, "energy_change_ev": -0.267, "largest_force_left_ev_per_angstrom": 0.045}, "structure_from_the_learned_potential": {"cubic_cell_side_angstrom": 10.167, "positions_angstrom": {"N": [[3.691, 9.421, 3.061], [6.733, 2.966, 1.178], [3.098, 4.862, 0.886], [8.0, 6.816, 9.258], [8.968, 7.719, 3.224], [6.071, 8.827, 2.29], [9.175, 2.732, 2.714], [2.636, 3.957, 3.51], [4.907, 0.415, 0.034], [3.712, 7.971, 0.7], [0.561, 2.741, 5.103], [5.943, 6.054, 7.266], [9.459, 2.485, 7.533], [0.752, 9.794, 2.865], [0.547, 8.005, 8.242], [4.411, 3.465, 8.888], [6.562, 1.652, 3.618]], "O": [[9.085, 0.699, 5.429], [0.906, 0.446, 7.09], [10.112, 0.145, 9.708], [1.318, 7.87, 4.484], [7.562, 4.071, 8.563], [3.344, 9.09, 8.415], [7.253, 6.0, 4.634], [3.179, 9.081, 5.837], [4.189, 2.521, 1.703], [3.175, 5.888, 8.628], [8.073, 3.349, 5.151], [5.572, 3.535, 5.554], [2.833, 3.312, 6.346], [8.592, 9.674, 7.652], [6.703, 1.251, 6.345], [7.812, 5.496, 2.135], [1.611, 2.555, 1.166], [8.178, 0.595, 1.784], [5.585, 5.727, 9.979], [9.685, 5.112, 4.026], [5.723, 8.227, 9.022], [0.182, 5.718, 9.672], [9.262, 2.965, 10.123], [3.213, 6.183, 5.814], [2.788, 1.39, 4.665], [1.261, 6.989, 2.182], [4.247, 6.774, 3.158], [9.38, 5.884, 7.104], [7.185, 9.081, 5.375], [7.141, 1.578, 9.014]], "Sc": [[7.661, 5.057, 6.587], [2.426, 6.1, 3.896], [5.019, 0.664, 2.323], [4.296, 4.709, 6.869], [2.48, 7.665, 7.216], [7.674, 9.361, 3.34], [0.076, 1.247, 1.407], [8.264, 4.858, 0.293], [2.046, 6.664, 0.354]], "Si": [[2.8, 3.439, 1.834], [9.476, 3.466, 4.163], [10.127, 1.657, 6.309], [4.499, 8.128, 2.206], [7.857, 0.042, 6.281], [7.672, 2.106, 2.325], [2.243, 2.959, 4.854], [6.343, 6.683, 8.788], [0.413, 8.121, 3.065], [6.675, 2.409, 5.141], [8.386, 2.65, 8.751], [8.44, 6.134, 3.506], [4.127, 4.976, 9.693], [4.362, 8.99, 9.682], [9.573, 6.682, 8.512], [0.051, 9.649, 8.229]], "Sr": [[3.803, 1.004, 7.05], [7.62, 9.36, 10.053], [5.366, 7.567, 5.289], [5.561, 4.61, 2.912], [1.258, 3.567, 8.942]], "Ta": [[5.549, 2.245, 9.988], [2.297, 9.737, 4.199]]}}, "structure_relaxed_by_dft": {"cubic_cell_side_angstrom": 10.167, "positions_angstrom": {"N": [[3.664, 9.557, 2.938], [6.552, 2.679, 1.215], [3.139, 4.835, 0.95], [8.017, 6.781, 9.249], [8.966, 7.689, 3.207], [6.065, 8.827, 2.295], [9.106, 2.702, 2.738], [2.499, 4.105, 3.623], [4.98, 0.427, 10.027], [3.721, 8.012, 0.656], [0.514, 2.713, 5.079], [5.965, 5.997, 7.262], [9.609, 2.556, 7.573], [0.734, 9.817, 2.845], [0.523, 8.014, 8.185], [4.474, 3.415, 8.89], [6.574, 1.567, 3.679]], "O": [[9.04, 0.72, 5.457], [0.891, 0.417, 7.053], [10.136, 0.155, 9.692], [1.349, 7.962, 4.496], [7.515, 3.949, 8.665], [3.377, 9.052, 8.314], [7.188, 5.96, 4.557], [3.216, 9.14, 5.735], [4.042, 2.54, 2.144], [3.187, 5.768, 8.672], [8.035, 3.315, 5.19], [5.532, 3.469, 5.632], [2.741, 3.355, 6.424], [8.576, 9.641, 7.652], [6.669, 1.225, 6.41], [7.836, 5.447, 2.069], [1.58, 2.588, 1.287], [8.203, 0.536, 1.796], [5.594, 5.705, 10.0], [9.612, 5.086, 4.046], [5.74, 8.184, 8.978], [0.197, 5.744, 9.634], [9.341, 3.023, 10.161], [3.202, 6.252, 5.859], [2.776, 1.488, 4.673], [1.282, 7.018, 2.197], [4.203, 6.856, 3.148], [9.349, 5.856, 7.082], [7.192, 9.071, 5.373], [7.436, 1.434, 9.005]], "Sc": [[7.644, 5.04, 6.53], [2.42, 6.193, 3.918], [5.031, 0.829, 2.244], [4.265, 4.72, 6.908], [2.388, 7.804, 7.009], [7.669, 9.358, 3.353], [0.069, 1.274, 1.427], [8.432, 4.95, 0.233], [2.098, 6.675, 0.376]], "Si": [[2.735, 3.488, 1.995], [9.418, 3.45, 4.177], [10.11, 1.658, 6.314], [4.48, 8.204, 2.185], [7.836, 0.023, 6.299], [7.644, 2.0, 2.373], [2.176, 3.032, 4.915], [6.351, 6.63, 8.788], [0.406, 8.15, 3.085], [6.64, 2.37, 5.175], [8.531, 2.653, 8.784], [8.406, 6.105, 3.463], [4.156, 4.886, 9.728], [4.385, 8.975, 9.593], [9.573, 6.69, 8.454], [0.028, 9.656, 8.217]], "Sr": [[3.759, 1.02, 7.022], [7.637, 9.269, 10.116], [5.377, 7.573, 5.299], [5.543, 4.657, 2.727], [1.363, 3.581, 8.974]], "Ta": [[5.803, 2.166, 9.738], [2.303, 9.857, 4.119]]}}, "run_times": ["a learned potential's quench at 7 K/ps in LAMMPS, 4 melts to a run, 4 runs (400 to 402 atoms): 2,667 to 4,783 s each on 4 vCPUs (AMD EPYC, Intel Xeon).", "a learned potential's quench of 6 small cells in LAMMPS (81 atoms): 256 s on 4 vCPUs (AMD EPYC).", "r²SCAN relaxation, 6 runs (78 to 81 atoms): 80 to 115 s each on 16 vCPUs (Intel Xeon).", "r²SCAN single point, 6 runs (78 to 81 atoms): 8 to 22 s each on 16 vCPUs (Intel Xeon).", "HSE06 single point, 6 runs (78 to 81 atoms): 22 to 30 s each on 16 vCPUs (Intel Xeon)."]}